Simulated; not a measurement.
{"formula": "Sr2SiSe4", "space_group": "Pnma", "property": "band gap", "method": {"name": "HSE06, without phonons or spin–orbit coupling, but for the values that name the coupling", "program": "dft", "known_error": "In our tests on 150 semiconductors to which it gave 1 to 4 eV, HSE06 missed the measured gap by 0.3 eV on average, and was up to about 1 eV too narrow in ionic ones."}, "notes": ["HSE06's band edges were sought on its k-mesh, at points where the ground state's bands lie at or near their edges, and where its own levels pointed to a narrower gap. So a place that symmetry doesn't fix is usually taken from those bands, and is only rough.", "Coordinates of k are in the reciprocal axes of the conventional cell."], "structure": {"cell": {"a": 14.373, "b": 9.126, "c": 6.688}, "sites": [["Sr", "4a", 0, 0, 0], ["Sr", "4c", 0.2228, 0.25, 0.463], ["Si", "4c", 0.4043, 0.25, 0.8998], ["Se", "4c", 0.0522, 0.25, 0.726], ["Se", "4c", 0.4117, 0.25, 0.2377], ["Se", "8d", 0.1734, 0.553, 0.2711]], "relaxed_in": "r²SCAN+rVV10", "starting_structure": "a guess, made by putting other elements into another crystal's structure, and relaxing or resizing it with learned potentials"}, "values": {"band_gap_eV": 3.44, "gap_type": "direct", "valence_top_at": "near k = (0, 0, 0.42)", "conduction_bottom_at": "near k = (0, 0, 0.42)", "least_direct_gap_eV": 3.44, "band_gap_with_spin_orbit_eV": 3.41}, "ground_state": {"method": "r²SCAN+rVV10", "program": "dft", "energy_above_hull_meV_per_atom": 40, "band_gap_eV": 2.85, "magnetic_order": "none"}, "notes_on_the_results": {"notes": ["The gap with spin–orbit coupling is HSE06's, less the 0.03 eV that the coupling takes from the gap in r²SCAN on this structure.", "The remaining notes are on the crystal's structure and ground state.", "The crystal lies 40 meV per atom above another structure of this formula, one from our own calculations in space group P2_1."]}, "run_times": {"this_property": ["HSE06 single point with band energies (28 atoms, 12 k-points, bands at 9 k-points): 55 s on 32 vCPUs (Intel Xeon).", "r²SCAN single point (28 atoms, 12 k-points): 13 s on 4 vCPUs (AMD EPYC).", "r²SCAN single point (28 atoms, 48 k-points): 12 s on 16 vCPUs (AMD EPYC).", "r²SCAN single point with band energies, 4 runs (28 atoms, 12 k-points): from 38 s (bands at 26 k-points) to 60 s (bands at 48 k-points) on 16 vCPUs (Intel Xeon), summing to 3.3 min.", "r²SCAN+SOC single point with band energies (28 atoms, 12 k-points, with a search for the band edges over many further k-points): 75 s on 16 vCPUs (Intel Xeon).", "Together these used 1.8 vCPU-hours.", "Of these, the runs added for a study of the band edges with spin–orbit coupling (methods run: r²SCAN, r²SCAN+SOC) used 77 vCPU-minutes.", "A calculation may also rest on runs that weren't added for it."]}}